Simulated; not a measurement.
{"reaction": "MoO2(acac)2 + CH3OH → Mo(OHCH2O)(acac)2(OH)", "what": "[3+2] addition in the gas: the H–CH2OH bond of CH3OH splits between two oxo ligands, which reduces the Mo.", "abbreviations": {"acac": "acetylacetonate, C5H7O2"}, "about": "One reaction of two uncharged molecules in the gas. The first is a precursor for atomic layer or chemical vapour deposition, a fragment of one or the product of its earlier exchanges, and the other a co-reactant, etchant, by-product or radical that it may meet. Such reactions run where doses overlap, and are only analogues of those on a surface. The reaction was listed by rule, so the same pair may react faster in another way, and its molecules may never have been made. Each is taken as a monomer, though some, such as BH3 and many of Al's, dimerise. Formulas show which atoms are joined, and no multiple bonds.", "method": {"program": "PySCF 2.15.1, in Gaussian basis sets with density fitting. Elements beyond Kr have scalar-relativistic core potentials, and lighter ones no relativity.", "search": "The learned potential OrbMol-v2 searched each molecule's shapes, conformers and spins. It sought the path from random guesses with the bonds half made, and by drawing the free molecules together, and followed each saddle down on both sides. Isomers of one complex are taken to interconvert freely.", "structures": "The lowest few forms of each molecule and the lowest path's saddles were relaxed in ωB97X-D3(BJ), in def2-TZVP with def2-SVP on C and H. So were that path's intermediates, and the reactants' complex and the deepest one where the potential binds them by over 34 kJ/mol, in one whole spin. That functional also gave the harmonic vibrations (by finite differences), the dipoles, the Mayer bond orders and the Hirshfeld charges, whose free atoms are spherical, spin-restricted Hartree–Fock ones. A structure that is marked as repeated is ωB97X-V's instead, as are its vibrations.", "energies": "Single points on those structures in def2-TZVPD, with no counterpoise correction. ωB97M-V is the main method, and each molecule has the spin that is lowest in it. Open shells are unrestricted, and so is a singlet saddle, pair's complex or molecule with a partly filled d shell, where ωB97X-D3(BJ) finds that lower. Those states were tested for stability only in that functional, from which the others start. The d⁰ molecules of Cr, Ru and Os were tested too, unless a doubt says otherwise, but are taken as open shells only where all four functionals prefer that by 8 kJ/mol or more, since exact exchange favours it. Other singlet molecules are restricted and untested. r²SCAN has no exact exchange, and usually puts barriers too low. Spin–orbit coupling is left out, but for the levels of free O, OH and halogen atoms, which are from separate first-order PBE0 runs in our DFT code.", "thermal_terms": "Ideal gases at 1 bar, of rigid rotors with unscaled harmonic vibrations, each in one conformer. The entropy of modes under about 100 cm⁻¹ is damped by Grimme's formula. All the methods share these terms."}, "known_errors": ["Against measurements on small molecules, ωB97M-V missed three of our five marks. Its reaction enthalpies are off by 7 kJ/mol on average (8%) in 27 cases with no transition metal, which passed, and by 20 (24%) in 14 with one, which missed. Its 16 rates of abstraction are off threefold on average, which passed. Its 12 other rates are off twentyfold, and their changes between like cases by 106%, which missed. The worst are its only two of transition metals: Ti(NMe2)4 with NH3 is ten million times too slow, for no known reason, and Fe(CO)4 with H2, which changes spin, 20,000 times too fast. Its 20 activation energies are off by 7 kJ/mol (42%), which missed. In that order CCSD(T), which lacks that Ti case, is off by 6%, 16%, elevenfold, eightfold and 21%. Four more cases have no calculated rate. Nearly all the rates are of silanes and germanes, and none is of Mo, W, Ru, Rh or Ir, nor of an exchange between centres, a silylation, an addition to an oxo or a transfer of O.", "In 47 random cases with a rate, most of them small, a separate search from other random starts gave one over ten times higher in 1 (2%), by 300,000 times, and over ten times lower in 2.", "DFT refines only the potential's lowest saddle for a stage, unless that fails. "], "molecules": {"MoO2(acac)2": {"spin": "singlet", "charges_e": ["Mo +0.93"], "dipole_D": 7.13, "symmetry_number": 2}, "CH3OH": {"spin": "singlet", "reacting_bonds": ["H–C 1.10 Å, order 0.99"], "dipole_D": 1.78, "symmetry_number": 1}, "Mo(OHCH2O)(acac)2(OH)": {"spin": "triplet", "other_spins_over_it_kJ_mol": {"singlet, as one determinant that mixes spins (⟨S²⟩ is 0.86 in ωB97M-V), so the pure spin's gap can be twice this": {"ωB97M-V": 45.9, "PW6B95-D3(BJ)": 37.8, "PBE0-D3(BJ)": 41.3, "r²SCAN-D4": 45.8}}, "reacting_bonds": ["H–O 0.97 Å, order 0.94", "C–O 1.41 Å, order 0.92"], "charges_e": ["Mo +0.76", "C +0.06"], "dipole_D": 3.71, "symmetry_number": 1}}, "the_parted_bond_in_the_product": "H–C 4.43 Å, order 0.00", "reaction_enthalpy_at_298_K_kJ_mol": {"ωB97M-V": -29.0, "PW6B95-D3(BJ)": -0.2, "PBE0-D3(BJ)": -10.8, "r²SCAN-D4": 29.0, "range": "58.0 kJ/mol, 336% of their mean size", "signs": "differ"}, "of_which_zero_point_kJ_mol": 8.8, "reaction_entropy_at_298_K_J_mol_K": -156.9, "ωB97M-V_reaction_free_energy_at_1_bar_kJ_mol": {"100 °C": 30.1, "200 °C": 46.6, "300 °C": 62.9, "400 °C": 79.0}, "doubts": ["A single product has to lose its energy in collisions, so at a reactor's low pressure the rate can be far lower, or the product may fall apart in another way.", "Some of these results are doubtful; see the notes after them."], "notes_on_the_results": {"doubts": ["The rate is the singlet path's, which the products in their lowest spins can reach only by a change of spin. That crossing wasn't calculated, and can make it far slower, unless they can first form in that spin at little cost.", "The triplet path has no rate, and may lie lower, so the real rate may be far higher than the one given."]}, "run_times": ["search over shapes, conformers and spins, with the learned potential OrbMol-v2, 2 runs (31 to 37 atoms): 189 to 707 s each on 16 vCPUs (AMD EPYC).", "ωB97X-D3(BJ) relaxations and vibrations, and single points in four functionals, in PySCF, 2 runs (31 to 37 atoms): 3,719 to 29,143 s each on 32 vCPUs (AMD EPYC).", "search over shapes, conformers and spins, with the learned potential OrbMol-v2 (6 atoms): 12 s on 4 vCPUs (AMD EPYC).", "ωB97X-D3(BJ) relaxations and vibrations, and single points in four functionals, in PySCF (6 atoms): 31 s on 4 vCPUs (AMD EPYC).", "search for a reaction's path, with the learned potential OrbMol-v2, 4 runs (37 atoms): 2,019 to 5,221 s each on 16 vCPUs (AMD EPYC, Intel Xeon).", "ωB97X-D3(BJ) saddle search and vibrations, and single points in four functionals, in PySCF (37 atoms): 50,636 s on 32 vCPUs (AMD EPYC).", "a repeat in ωB97X-V in PySCF, with no result as it passed its time limit: 60,004 s on 32 vCPUs (AMD EPYC).", "ωB97X-V saddle search and vibrations, and single points in four functionals, in PySCF (37 atoms): 59,062 s on 60 vCPUs (Intel Xeon).", "ωB97X-D3(BJ) relaxation of a complex, its vibrations, and single points in four functionals, in PySCF (37 atoms): 10,857 s on 32 vCPUs (AMD EPYC)."]}